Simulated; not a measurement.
{"formula": "Fr2RbCuF6", "space_group": "Fm-3m", "property": "refractive index and optical absorption", "method": {"name": "r²SCAN by independent particles, moved to HSE06's gap, without excitons, local fields, phonons or spin–orbit coupling", "program": "dft", "known_error": "We have no test on magnets, and in our tests on 54 other crystals with direct gaps over 1.2 eV, it missed the refractive index measured below the gap by 3% on average."}, "notes": ["In a magnet one shift for all transitions is crude, and those within an ion's own shell, which colour many such crystals, are missing.", "The onsets share the error of HSE06's gap. In our tests on 44 magnetic insulators of 3d metals, HSE06 missed the measured gap, mostly an edge of absorption, by 0.7 eV on average, and was usually too wide.", "The remaining notes are on the crystal's structure and ground state.", "Nearly all the compounds of Fr from which the hull is built are copies of like elements' compounds, so a missing competing phase is likelier than usual.", "r²SCAN can choose the wrong magnetic order, or give one to a crystal that really has none."], "caution": "Some of these results are doubtful; see the notes after them.", "structure": {"cell": {"a": 9.208}, "sites": [["Fr", "8c", 0.25, 0.25, 0.25], ["Rb", "4a", 0, 0, 0], ["Cu", "4b", 0.5, 0.5, 0.5], ["F", "24e", 0.2933, 0, 0]], "relaxed_in": "r²SCAN", "starting_structure": "a guess, made by putting other elements into another crystal's structure, with its cell estimated from like compounds, by learned potentials and a fit to DFT's volumes"}, "values": {"refractive_index_at_long_wavelengths": 1.59, "electronic_permittivity": 2.54, "refractive_index_at_589_nm": 1.61, "abbe_number": 37, "onset_of_direct_absorption_at_1_per_μm_eV": 4.3, "onset_above_band_gap_eV": 0.0, "onset_of_direct_absorption_at_10_per_μm_eV": 4.3, "direct_absorption_at_589_nm_per_μm": 0, "efficiency_of_an_ideal_solar_cell_0.5_μm_thick_by_direct_absorption_percent": 0.0}, "ground_state": {"method": "r²SCAN", "program": "dft", "energy_above_hull_meV_per_atom": 0, "magnetic_order": "antiferromagnetic"}, "notes_on_the_results": {"notes": ["Every transition is moved up by 1.98 eV, which makes the least direct gap 4.30 eV, as in HSE06. That is also its band gap.", "The transition across r²SCAN's least direct gap is weak: its Kane energy 2|p|²/m is 0.06 eV, as a mean over polarisations. Several states lie at each end, and the Kane energy is summed over those at one end. The first transition at that point whose mean Kane energy is 1 eV or more lies 2.26 eV higher. But absorption is strong just above that gap, so the transition across the least direct gap doesn't describe the edge.", "Up to 11 eV, the mean ε₂, smoothed by 0.1 eV, has peaks of 2.1 at 5.1 eV and 5.7 at 6.6 eV.", "The order of its spins splits polarisations that the given structure makes alike, so the spread of the onsets is unsure, and the birefringence may owe something to that order.", "The remaining notes are on the crystal's structure and ground state.", "Without a U, the gap in r²SCAN of a compound with moments on an open d shell can be several times too narrow."]}, "run_times": {"this_property": ["HSE06 single point with band energies (20 atoms, 16 k-points, bands at 4 k-points, spin-polarised): 56 s on 32 vCPUs (Intel Xeon).", "r²SCAN single point with independent-particle optics, 2 runs (20 atoms, 108 k-points, spin-polarised): 23 s (1 k-point for the optics, 32 empty bands) and 3.5 min (76 empty bands, k·p interpolation between the k-points) on 16 vCPUs.", "Together these used 92 vCPU-minutes."]}}